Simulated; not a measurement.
{"property": "how strain changes a point defect's energies", "host": "rutile SnO2", "formula": "SnO2", "defect": "N on a site of O paired with Zn on a site of Sn", "symbol": "N_O–Zn_Sn", "method": "Plane-wave PAW DFT, in a supercell of 120 sites with one k-point away from Γ, Gaussian smearing of 0.01 eV and no symmetry, at 0 K and without vibrations, dispersion or spin–orbit coupling. Each charge starts from its own lowest site, structure and spin, which a search of many sites, rebonded shapes and random moves had found in r²SCAN and HSE06, without strain and with an older build. HSE06 relaxed the atoms to 0.005 eV/Å without strain, and to 0.01 at each strain of the series. DD-r²SCAN and r²SCAN each moved the atoms again, without strain. Each method has its own lattice and elastic constants, and its cutoff's middle is 510 eV in HSE06, 570 eV in DD-r²SCAN and 570 eV in r²SCAN. DD-r²SCAN is a dielectric-dependent global hybrid on r²SCAN, whose 24.3% of exact exchange is the inverse of r²SCAN's optical permittivity. G₀W₀ gives only the slope of the host's gap, on r²SCAN's orbitals and lattice and among 4×4×4 k-points, and warned that its gap or screening isn't converged. Each relaxed cell was searched for lower electronic states, with an open shell's net spin held. A strained one starts from the unstrained structure and magnetic order, so another form may come lower under strain. Dipoles come from the stress less the perfect supercell's, averaged over the defect's own symmetry. Charged formation energies have Kumagai and Oba's correction, with r²SCAN's static permittivity and its slope in the strain. Their dipoles take the band edge's own slope, in place of the program's estimated offset.", "known_error": "Against measurements, and as a share of their mean size, HSE06 missed the volumes of 12 dopants in Si, Ge, GaAs and diamond by 20% on average, the pressure shifts of 16 levels in Si, Ge, GaAs and InP by 19%, and the traceless dipoles of 6 defects in Si and diamond by 26%, with every clear sign right. Most of those levels' shifts are largely the band's own. No other host was checked, and so no oxide or nitride.", "definitions": "Strain and stress are positive in tension. The conventional cell's a lies along x and its b in the plane of x and y, and tensors are listed as xx, yy, zz, yz, xz and xy. The elastic dipole is minus the formation energy's slope in the strain, with the atoms' chemical potentials fixed. The relaxation volume is that energy's slope in the pressure, where 1 Å³ is 6.24 meV/GPa. It's the crystal's change of volume at a fixed number of sites. An atom's listed neighbours are only its nearest, and may leave out bonds that are over about a tenth longer. A charged defect's values depend on where its electrons go, and have the Fermi level tied to the valence band's top unless they name the conduction band. Where a strain splits either edge, dipoles and slopes take its mean, while the series takes the highest valence state and the lowest conduction one. Under biaxial strain the crystal is a film on the named plane with a free face, and under uniaxial stress a bar along the named direction with free sides, both by linear elasticity. Slopes are for the printed orientation under each equivalent plane or direction. The series takes at each sign the one that lowers the energy most, as if the defect could turn. Each charge is oriented and turned by itself, so the difference of two charges' printed slopes needn't be a level's. The values hold only for the printed form and its copies under the host's symmetry. Any form on an unlike site or along an unlike bond wasn't strained, though it can lie close in energy and have slopes of the other sign.", "notes": ["By the search it can also take the charge -2 and +5, at which it wasn't strained.", "All the methods share a supercell and k-point that needn't have the host's symmetry. Where an unpaired electron has nearly equal orbitals to choose from, that can pick one or turn the dipole."], "host_crystal": {"space_group": "P4_2/mnm", "a_b_c_Å": {"HSE06": [4.755, 4.755, 3.188], "DD-r²SCAN": [4.721, 4.721, 3.172], "r²SCAN": [4.76, 4.76, 3.201]}, "volume_per_atom_Å3": {"HSE06": 12.01, "DD-r²SCAN": 11.78, "r²SCAN": 12.08}, "bulk_modulus_GPa": {"HSE06": 206, "DD-r²SCAN": 227, "r²SCAN": 203}, "elastic_constants_in_HSE06_GPa": {"C11": 259, "C12": 173, "C13": 155, "C33": 454, "C44": 101, "C66": 206}, "band_gap_eV": {"HSE06": 2.94, "DD-r²SCAN": 4.32, "r²SCAN": 1.78}, "gap_under_pressure_meV_per_GPa": {"HSE06": 55.0, "DD-r²SCAN": 53.7, "r²SCAN": 53.5, "G₀W₀": 69.0}, "dipole_to_add_per_unit_charge_for_the_conduction_band_in_HSE06_eV": [10.5, 10.5, 15.2, 0.0, 0.0, 0.0]}, "states": [{"charge": 3, "net_spin_μB": 0, "structure_in_HSE06": {"point_group_within_0.1_Å": "1", "in_words": "One Zn lies between the sites, with 3 O at 1.84 to 1.91 Å and 1 O at 2.11 Å. One N lies between the sites, with 2 O at 1.25 Å. A site of O, which in the perfect crystal has 3 neighbours at a mean 2.06 Å, is empty, with 2 Sn at 2.29 to 2.31 Å from its middle. A site of Sn, which in the perfect crystal has 6 neighbours at a mean 2.06 Å, is empty, with 2 O at 1.82 to 1.85 Å and 3 O at 2.15 to 2.19 Å from its middle. The host's other largest moves are O by 0.51 Å and O by 0.33 Å.", "nearest_atoms_Å": ["Zn 0.41 -1.62 -0.36", "N 0.11 1.08 -0.51", "O 1.35 1.26 -0.49", "O -0.39 0.96 -1.65", "O -1.44 -1.65 -0.35", "O 1.24 -1.16 -2.02", "O 1.21 -1.11 1.30", "O 1.60 -3.36 -0.35", "Sn 0.36 -0.37 2.92", "Sn -2.36 2.37 1.22"]}, "Bader_charges_and_volumes_in_HSE06": "Zn +1.35 e and 9.4 Å³; N +0.61 e and 9.6 Å³; the perfect host's O -1.32 e and 13.1 Å³; the perfect host's Sn +2.64 e and 9.8 Å³", "elastic_dipole_eV": {"HSE06": [12.1, 9.8, 11.5, -1.4, -1.9, -8.2], "DD-r²SCAN": [11.8, 9.0, 11.2, -1.5, -2.0, -8.5], "r²SCAN": [10.6, 8.1, 10.5, -1.4, -1.9, -7.2]}, "relaxation_volume_Å3": {"HSE06": 8.6, "DD-r²SCAN": 7.5, "r²SCAN": 7.5}, "relaxation_volume_with_the_Fermi_level_at_the_conduction_band_Å3": {"HSE06": 35.0, "DD-r²SCAN": 33.3, "r²SCAN": 33.2}, "slopes_of_the_formation_energy": {"meV_per_%_of_biaxial_strain": {"(0 0 1)": {"HSE06": -141, "DD-r²SCAN": -131, "r²SCAN": -114}}, "meV_per_%_of_strain_under_uniaxial_stress": {"[1 0 0]": {"HSE06": -47, "DD-r²SCAN": -48, "r²SCAN": -43}, "[0 1 0]": {"HSE06": -11, "DD-r²SCAN": -4, "r²SCAN": -3}}}}, {"charge": 2, "net_spin_μB": 1, "structure_in_HSE06": {"point_group_within_0.04_Å": "1", "in_words": "One Zn lies between the sites, with 3 O at 1.86 to 1.90 Å and 1 N at 2.16 Å. One N lies between the sites, with 2 O at 1.34 to 1.35 Å. A site of O, which in the perfect crystal has 3 neighbours at a mean 2.06 Å, is empty, with 2 Sn at 2.30 to 2.31 Å from its middle. A site of Sn, which in the perfect crystal has 6 neighbours at a mean 2.06 Å, is empty, with 2 O at 1.96 to 1.98 Å and 3 O at 2.20 to 2.21 Å from its middle. The host's other largest moves are O by 0.46 Å and O by 0.31 Å. The largest moments, in μB, are 0.55 on N, 0.19 on O and 0.10 on O.", "nearest_atoms_Å": ["Zn 0.39 -1.30 -0.33", "N 0.14 0.84 -0.56", "O 1.40 1.31 -0.50", "O -0.40 0.98 -1.79", "O -1.42 -1.73 -0.34", "O 1.22 -1.16 1.37", "O 1.22 -1.23 -2.04", "Sn -2.35 2.31 1.23", "Sn 0.35 -0.41 2.96"]}, "Bader_charges_and_volumes_in_HSE06": "Zn +1.36 e and 9.3 Å³; N +0.25 e and 10.2 Å³", "elastic_dipole_eV": {"HSE06": [7.3, 9.2, 8.2, -3.3, -1.9, -7.3], "DD-r²SCAN": [7.1, 8.6, 7.6, -3.5, -2.0, -7.5], "r²SCAN": [6.4, 7.8, 7.2, -3.1, -1.8, -6.8]}, "relaxation_volume_Å3": {"HSE06": 6.4, "DD-r²SCAN": 5.5, "r²SCAN": 5.6}, "relaxation_volume_with_the_Fermi_level_at_the_conduction_band_Å3": {"HSE06": 24.0, "DD-r²SCAN": 22.7, "r²SCAN": 22.7}, "slopes_of_the_formation_energy": {"meV_per_%_of_biaxial_strain": {"(0 0 1)": {"HSE06": -109, "DD-r²SCAN": -104, "r²SCAN": -92}}, "meV_per_%_of_strain_under_uniaxial_stress": {"[1 0 0]": {"HSE06": -8, "DD-r²SCAN": -9, "r²SCAN": -8}, "[0 1 0]": {"HSE06": -37, "DD-r²SCAN": -32, "r²SCAN": -29}}}}, {"charge": 0, "net_spin_μB": 1, "structure_in_HSE06": {"point_group_within_0.04_Å": "1", "in_words": "One Zn has 5 O at 1.92 to 2.21 Å, and lies 0.41 Å from a site of Sn, which in the perfect crystal has 6 neighbours at a mean 2.06 Å. One N has 1 O at 1.33 Å and 2 Sn at 2.15 to 2.17 Å, and lies 0.48 Å from a site of O, which in the perfect crystal has 3 neighbours at a mean 2.06 Å. One O lies between the sites, with 1 N at 1.33 Å. A site of O, which in the perfect crystal has 3 neighbours at a mean 2.06 Å, is empty, with 2 Sn at 2.14 to 2.25 Å and 1 Zn at 2.34 Å from its middle. The largest moments, in μB, are 0.60 on N and 0.25 on O.", "nearest_atoms_Å": ["Zn 1.35 -0.31 -0.68", "O -0.56 0.11 0.21", "N -0.29 -0.90 1.04", "O 2.44 -1.89 -0.56", "O 1.86 0.68 -2.25", "O 1.95 0.59 1.05", "Sn -1.43 1.99 1.14", "Sn 1.03 -0.27 2.62", "Sn -1.49 -2.71 0.99", "O 0.04 -1.24 -2.19", "Sn -1.53 2.12 -2.30"]}, "Bader_charges_and_volumes_in_HSE06": "Zn +1.40 e and 9.4 Å³; N -0.49 e and 11.2 Å³; O -0.76 e and 11.6 Å³", "elastic_dipole_eV": {"HSE06": [5.7, 0.7, 11.9, 1.6, -0.2, -2.3], "DD-r²SCAN": [5.4, 0.0, 11.6, 1.8, -0.3, -1.5], "r²SCAN": [4.6, -0.1, 10.4, 1.8, -0.1, -1.9]}, "relaxation_volume_Å3": {"HSE06": 3.6, "DD-r²SCAN": 3.0, "r²SCAN": 2.9}, "slopes_of_the_formation_energy": {"meV_per_%_of_biaxial_strain": {"(0 0 1)": {"HSE06": 17, "DD-r²SCAN": 27, "r²SCAN": 27}}, "meV_per_%_of_strain_under_uniaxial_stress": {"[1 0 0]": {"HSE06": -36, "DD-r²SCAN": -38, "r²SCAN": -32}, "[0 1 0]": {"HSE06": 43, "DD-r²SCAN": 49, "r²SCAN": 43}}}}], "levels": [{"transition": "(+3/+2)", "above_the_valence_band_eV": {"HSE06": 1.68, "DD-r²SCAN": 2.01, "r²SCAN": 0.71}, "growth_of_its_distance_from_the_valence_band_meV_per_GPa": {"HSE06": -14, "DD-r²SCAN": -12, "r²SCAN": -12}, "growth_of_its_distance_from_the_conduction_band_meV_per_GPa": {"HSE06": 69, "DD-r²SCAN": 66, "r²SCAN": 65}}, {"transition": "(+2/0)", "above_the_valence_band_eV": {"HSE06": 2.23, "DD-r²SCAN": 2.72, "r²SCAN": 1.25}, "growth_of_its_distance_from_the_valence_band_meV_per_GPa": {"HSE06": -9, "DD-r²SCAN": -8, "r²SCAN": -8}, "growth_of_its_distance_from_the_conduction_band_meV_per_GPa": {"HSE06": 64, "DD-r²SCAN": 61, "r²SCAN": 62}}], "agreement_of_the_methods": "Each of the defect's volumes and slopes has 3 methods. Of the 18 that aren't close to zero, they agree on every sign, and their range is a median 14% of the largest size. They agree on the order of the charges' volumes.", "series_in_HSE06": {"hydrostatic_pressure": {"volume_change_%": [-1.5, 0.0, 1.5], "pressure_GPa": [3.22, 0.0, -2.96], "band_gap_eV": [3.117, 2.944, 2.778], "charge_+3": {"change_in_formation_energy_meV": [157, 0, -179], "the_same_at_the_conduction_band_meV": [676, 0, -677], "mean_distance_from_Zn_to_its_3_nearest_O_Å": [1.885, 1.891, 1.898], "mean_distance_from_N_to_its_2_nearest_O_Å": [1.247, 1.248, 1.248]}, "charge_+2": {"change_in_formation_energy_meV": [115, 0, -132], "the_same_at_the_conduction_band_meV": [460, 0, -464], "mean_distance_from_Zn_to_its_3_nearest_O_Å": [1.876, 1.883, 1.891], "mean_distance_from_N_to_its_2_nearest_O_Å": [1.348, 1.348, 1.348]}, "charge_0": {"change_in_formation_energy_meV": [63, 0, -77], "mean_distance_from_Zn_to_its_3_nearest_O_Å": [1.953, 1.962, 1.969], "mean_distance_from_N_to_its_1_nearest_O_Å": [1.332, 1.331, 1.33]}, "(+3/+2)_above_the_valence_band_eV": [1.634, 1.677, 1.724], "(+2/0)_above_the_valence_band_eV": [2.202, 2.228, 2.255]}, "biaxial_strain_on_(0 0 1)": {"strain_%": [-2.0, -1.0, 0.0, 1.0, 2.0], "stress_GPa": [-6.99, -3.38, 0.0, 3.14, 6.02], "volume_change_per_unit_strain": 1.32, "band_gap_eV": [3.184, 3.058, 2.944, 2.844, 2.76], "rise_of_the_valence_top_beyond_its_mean_slope_meV": [-8, -2, 0, -2, -9], "charge_+3": {"change_in_formation_energy_meV": [216, 130, 0, -173, -389], "the_same_at_the_conduction_band_meV": [935, 471, 0, -474, -941], "mean_distance_from_Zn_to_its_3_nearest_O_Å": [1.885, 1.888, 1.891, 1.895, 1.899], "mean_distance_from_N_to_its_2_nearest_O_Å": [1.248, 1.248, 1.248, 1.248, 1.248]}, "charge_+2": {"change_in_formation_energy_meV": [166, 98, 0, -125, -277], "the_same_at_the_conduction_band_meV": [645, 326, 0, -326, -646], "mean_distance_from_Zn_to_its_3_nearest_O_Å": [1.88, 1.882, 1.883, 1.885, 1.887], "mean_distance_from_N_to_its_2_nearest_O_Å": [1.346, 1.347, 1.348, 1.349, 1.35]}, "charge_0": {"change_in_formation_energy_meV": [-69, -26, 0, 9, 0], "mean_distance_from_Zn_to_its_3_nearest_O_Å": [1.954, 1.958, 1.962, 1.965, 1.967], "mean_distance_from_N_to_its_1_nearest_O_Å": [1.332, 1.331, 1.331, 1.33, 1.329]}, "(+3/+2)_above_the_valence_band_eV": [1.627, 1.645, 1.677, 1.725, 1.789], "(+2/0)_above_the_valence_band_eV": [2.111, 2.166, 2.228, 2.295, 2.366]}, "uniaxial_stress_along_[1 0 0]_unless_another_is_named": {"strain_%": [-1.0, 0.0, 1.0], "stress_GPa": [-1.34, 0.0, 1.36], "volume_change_per_unit_strain": 0.27, "band_gap_eV": [2.968, 2.944, 2.923], "charge_+3": {"direction": ["[0 1 0]", null, "[1 0 0]"], "change_in_formation_energy_meV": [2, 0, -59], "the_same_at_the_conduction_band_meV": [73, 0, -122], "mean_distance_from_Zn_to_its_3_nearest_O_Å": [1.894, 1.891, 1.895], "mean_distance_from_N_to_its_2_nearest_O_Å": [1.248, 1.248, 1.248]}, "charge_+2": {"direction": ["[1 0 0]", null, "[0 1 0]"], "change_in_formation_energy_meV": [4, 0, -44], "the_same_at_the_conduction_band_meV": [51, 0, -86], "mean_distance_from_Zn_to_its_3_nearest_O_Å": [1.881, 1.883, 1.882], "mean_distance_from_N_to_its_2_nearest_O_Å": [1.347, 1.348, 1.347]}, "charge_0": {"direction": ["[0 1 0]", null, "[1 0 0]"], "change_in_formation_energy_meV": [-44, 0, -37], "mean_distance_from_Zn_to_its_3_nearest_O_Å": [1.961, 1.962, 1.962], "mean_distance_from_N_to_its_1_nearest_O_Å": [1.332, 1.331, 1.331]}, "(+3/+2)_above_the_valence_band_eV": [1.679, 1.677, 1.692], "(+2/0)_above_the_valence_band_eV": [2.204, 2.228, 2.231]}}, "run_times": ["HSE06 relaxation and search for lower states of the perfect supercell, in the DFT code (120 atoms): 27 s on one H200.", "HSE06 relaxation and search for lower states, in the DFT code, 3 runs (120 atoms): 26 to 27 s each on one H100.", "HSE06 relaxations and searches for lower states under strain of the perfect supercell, in the DFT code, 3 runs (120 atoms): 38 to 43 s each on one H200.", "HSE06 relaxations and searches for lower states under strain of the perfect supercell, in the DFT code (120 atoms): 67 s on one H100.", "HSE06 relaxations and searches for lower states under strain, in the DFT code, 3 runs (120 atoms): 147 to 169 s each on one H100.", "DD-r²SCAN relaxation and search for lower states of the perfect supercell, in the DFT code (120 atoms): 31 s on one H200.", "DD-r²SCAN relaxation and search for lower states, in the DFT code, 3 runs (120 atoms): 31 to 35 s each on one H100.", "r²SCAN relaxation and search for lower states of the perfect supercell, in the DFT code (120 atoms): 69 s on 8 vCPUs (AMD EPYC).", "r²SCAN relaxation and search for lower states, in the DFT code, 3 runs (120 atoms): 160 to 211 s each on 8 vCPUs (AMD EPYC 9755)."]}